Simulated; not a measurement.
{"formula": "FrNa2PS4", "space_group": "I-42m", "property": "orbital make-up of the electronic states", "method": {"name": "r²SCAN+rVV10, with Löwdin's projections of the states", "program": "our DFT code", "known_error": "In our tests on 61 crystals, our DFT code and VASP agreed within 0.05 eV on a centre and 1 point on a share nine times in ten, but another choice of orbitals often changes a share by 10 to 60% of itself, and typically moves a centre by 0.1 eV, or by 0.3 for an early metal's d and 0.7 for a metal's p."}, "notes": ["Our DFT code projects the states on free atoms' orbitals, made orthogonal by Löwdin's method, and our own script averages over energy, so counts and shares are approximate.", "A shell's centre is the mean energy of the middle 80% of its filled states, over all its element's atoms, and its marks are the means around their 10% and 90% points. Its count includes its share of the bonds, so a formally empty shell has one too.", "Energies are from the valence-band top, and states are counted down to −17 eV. A shell may have gaps between its marks, so its centre is a mean and needn't be a level. Weight in a distant band can pull a mark far out, and the centre too.", "The shares of the highest filled and the lowest empty state are means over any states that are degenerate with them. Those within 0.3 eV can differ, since a flatter band nearby can outweigh that state.", "The values leave out spin–orbit coupling.", "The remaining notes are on the crystal's structure and ground state.", "Nearly all the compounds of Fr from which the hull is built are copies of like elements' compounds, so a missing competing phase is likelier than usual.", "The gap in r²SCAN+rVV10 is typically 20 to 30% too narrow, by our tests."], "caution": "Some of these results are doubtful; see the notes after them.", "structure": {"cell": {"a": 7.092, "c": 8.705}, "sites": [["Fr", "2a", 0, 0, 0], ["Na", "4d", 0, 0.5, 0.25], ["P", "2b", 0, 0, 0.5], ["S", "8i", 0.1691, 0.1691, 0.3673]], "relaxed_in": "r²SCAN+rVV10", "starting_structure": "a guess, made by putting other elements into another crystal's structure, with its cell estimated from like compounds, by learned potentials and a fit to DFT's volumes"}, "values": {"filled_shells": {"P 3p": {"electrons_per_atom": 2.8, "centre_eV": null, "lower_mark_eV": null, "upper_mark_eV": -4.1}, "S 3p": {"electrons_per_atom": 4.9, "centre_eV": -1.68, "lower_mark_eV": -5.1, "upper_mark_eV": -0.2}}, "shares_within_0.3_eV_of_the_valence_band_top_percent": {"S 3p": 97, "the rest": 3}, "shares_within_0.3_eV_of_the_conduction_band_bottom_percent": {"S 3p": 47, "P 3p": 1, "the rest": 52}, "shares_of_the_highest_filled_state_percent": {"S 3p": 96, "the rest": 4}, "shares_of_the_lowest_empty_state_percent": {"S 3p": 47, "the rest": 53}}, "ground_state": {"method": "r²SCAN+rVV10", "program": "our DFT code", "energy_above_hull_meV_per_atom": 35, "magnetic_order": "none"}, "notes_on_the_results": {"notes": ["Part of P 3p lies far down, among the s bands, which pull its lower mark down to −12.2 eV, and can pull its centre too, which comes out at −7.17 eV, so neither is given as a value.", "The rest of the states lies in shells that aren't named, such as most elements' outer s, or in no orbital, as between the atoms. At the conduction-band bottom it is so large that the named shells are a poor description. Most metals' empty p shells aren't projected on, so their neighbours' counts and shares take in part of that weight."]}, "run_times": {"this_property": ["Our DFT code, r²SCAN+rVV10 single point with density of states (8 atoms, 5×5×5 k-mesh, 11×11×11 k-mesh for the density of states): 17 s on 16 vCPUs (Intel Xeon)."]}}